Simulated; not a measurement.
{"formula": "Sr(PF6)F", "space_group": "P-1", "property": "orbital make-up of the electronic states", "method": {"name": "r²SCAN, with Löwdin's projections of the states", "program": "our DFT code", "known_error": "In our tests on 61 crystals, our DFT code and VASP agreed within 0.05 eV on a centre and 1 point on a share nine times in ten, but another choice of orbitals often changes a share by 10 to 60% of itself, and typically moves a centre by 0.1 eV, or by 0.3 for an early metal's d and 0.7 for a metal's p."}, "notes": ["Our DFT code projects the states on free atoms' orbitals, made orthogonal by Löwdin's method, and our own script averages over energy, so counts and shares are approximate.", "A shell's centre is the mean energy of the middle 80% of its filled states, over all its element's atoms, and its marks are the means around their 10% and 90% points. Its count includes its share of the bonds, so a formally empty shell has one too.", "What a shell has below the lowest energy that is counted, as in the 2s bands of N, O and F, is left out, so its count can be short.", "Energies are from the valence-band top, and states are counted down to −12 eV. A shell may have gaps between its marks, so its centre is a mean and needn't be a level. Weight in a distant band can pull a mark far out, and the centre too.", "The shares of the highest filled and the lowest empty state are means over any states that are degenerate with them. Those within 0.3 eV can differ, since a flatter band nearby can outweigh that state.", "The empty d shell of Sr is projected on for the shares, and not for the counts.", "The d shell of Sr is wide enough to take in part of the neighbours' states, so its weight in the filled states can be too high.", "The remaining notes are on the crystal's structure and ground state.", "The gap of a halide in r²SCAN is typically 25 to 35% too narrow, by our tests."], "caution": "Some of these results are doubtful; see the notes after them.", "structure": {"cell": {"a": 4.607, "b": 7.026, "c": 7.57, "alpha": 104.43, "beta": 85.76, "gamma": 98.12}, "sites": [["Sr", "2i", 0.2377, 0.3163, 0.3312], ["P", "2i", 0.3371, 0.1857, 0.8135], ["F", "2i", 0.1187, -0.0138, 0.8257], ["F", "2i", 0.2, 0.1795, 0.6202], ["F", "2i", 0.0979, 0.319, 0.9214], ["F", "2i", 0.2556, 0.6031, 0.5882], ["F", "2i", 0.441, 0.619, 0.2031], ["F", "2i", 0.5268, 0.8084, 0.9934], ["F", "2i", 0.4216, -0.0483, 0.2928]], "relaxed_in": "r²SCAN", "starting_structure": "a guess, made by putting other elements into another crystal's structure, and relaxing or resizing it with learned potentials"}, "values": {"filled_shells": {"P 3p": {"electrons_per_atom": 0.8, "centre_eV": -6.29, "lower_mark_eV": -6.5, "upper_mark_eV": -5.7}, "F 2p": {"electrons_per_atom": 5.6, "centre_eV": -2.7, "lower_mark_eV": -6.1, "upper_mark_eV": -0.6}}, "shares_within_0.3_eV_of_the_valence_band_top_percent": {"F 2p": 97, "Sr 4d": 2, "the rest": 2}, "shares_within_0.3_eV_of_the_conduction_band_bottom_percent": {"F 2p": 9, "Sr 4d": 4, "the rest": 87}, "shares_of_the_highest_filled_state_percent": {"F 2p": 96, "Sr 4d": 1, "the rest": 3}, "shares_of_the_lowest_empty_state_percent": {"F 2p": 7, "Sr 4d": 3, "the rest": 90}}, "ground_state": {"method": "r²SCAN", "program": "our DFT code", "energy_above_hull_meV_per_atom": 0, "magnetic_order": "none"}, "notes_on_the_results": {"notes": ["The rest of the states lies in shells that aren't named, such as most elements' outer s, or in no orbital, as between the atoms. At the conduction-band bottom it is so large that the named shells are a poor description. Most metals' empty p shells aren't projected on, so their neighbours' counts and shares take in part of that weight.", "The remaining notes are on the crystal's structure and ground state.", "The crystal's relaxation moved far from the starting structure."]}, "run_times": {"this_property": ["Our DFT code, r²SCAN single point with density of states, 2 runs (18 atoms, 96 k-points, 864-point k-mesh for the density of states): 42 to 49 s each on 16 vCPUs (AMD EPYC).", "Of these, the runs added for the analysis of the shells (methods run: r²SCAN) used 11 vCPU-minutes.", "Of these, the runs added for the analysis of the band edges (methods run: r²SCAN) used 13 vCPU-minutes.", "A calculation may also rest on runs that weren't added for it."]}}